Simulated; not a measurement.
{"property": "wetting of a surface by a metal: the energies of its first pseudomorphic layers", "metal": "V", "substrate": "Cu(110)", "series": ["Whole layers on Cu(110), by the metal", "Whole layers of V, by the substrate"], "slab": "The slab was cut from the bulk crystal, and its lowest 3 atoms are held. Its cell has 11 atoms.", "method": "Plane-wave PAW DFT, with a dipole correction, a 19×13 k-mesh and 0.15 eV of Gaussian smearing, from which the energies are extrapolated to none. r²SCAN+rVV10 (cutoff 450 eV) chose the structures. PBEsol (420 eV), rev-vdW-DF2 (420 eV) and RPBE (420 eV) relaxed those again wherever they give a value, with no wider search. Each of these has its own lattice constant. In the DFT code each final energy had a search for lower electronic states with collinear spins, which doesn't try every magnetic order. There is no spin–orbit, zero-point or thermal term, and no vibrations were calculated. The free atom is in each method's lowest state, which needn't be the real atom's.", "search": "Each layer has one atom in the face's smallest cell. It was relaxed from each deep hollow of the best stack so far. The stacks of two and three were also built whole on the clean slab, with each layer in either of its two deepest places, and relaxed. Each method then relaxed the best again from a shifted start with no symmetry, while the other places may be saddles. The buried layer began as the first, with its atom and the substrate's top one swapped. The face's smallest cell allows nothing with a longer period, such as a slightly denser or looser layer, a dislocation, a ripple, or an alloy or antiferromagnetic order within a layer, any of which could lie lower. The clean face is unreconstructed too, which favours wetting where the real one reconstructs.", "definitions": "A layer's energy is the best stack's with it less the best without it, for each atom, over the unstrained bulk metal. If the first is negative, a whole layer is lower than large islands on this bare surface, so the metal wets it in equilibrium. If it's positive, this pseudomorphic layer alone doesn't wet.", "known_errors": "This method missed our own mark against measurements. In r²SCAN+rVV10 the first layer's sign gave the observed growth in 29 of 35 pairs, and wrongly said 'wets' in 1 and 'does not wet' in 5, while guessing that metals alone are wetted gets 29. Most of the latter misses are cobalt's. Real growth needn't be in equilibrium, and no nitride or carbide was among those pairs. On twelve of their own faces, metals' layers, which should be zero, were within 0.04 eV of it (about 1% of their cohesive energies). The smallest cell can hold a layer that isn't stable. ", "doubts": ["Some of these results are doubtful; see the notes after them."], "layers'_energies_over_the_bulk_metal_eV": {"layer 1": {"r²SCAN+rVV10": 0.85, "PBEsol": 1.11, "rev-vdW-DF2": 1.16, "RPBE": 1.13}, "layer 2": {"r²SCAN+rVV10": 0.03, "PBEsol": -0.09, "rev-vdW-DF2": -0.08, "RPBE": -0.03}, "layer 3": {"r²SCAN+rVV10": 0.22, "PBEsol": 0.18, "rev-vdW-DF2": 0.14, "RPBE": 0.14}}, "agreement_on_the_sign": {"layer 1": "all 4 methods agree", "layer 2": "too close to tell, as a value is within 0.04 eV of zero", "layer 3": "all 4 methods agree"}, "first_layer's_change_of_the_surface_energy_J_per_m2": {"r²SCAN+rVV10": 1.52, "PBEsol": 1.98, "rev-vdW-DF2": 2.01, "RPBE": 1.89}, "first_layer's_binding_against_free_atoms_eV": {"r²SCAN+rVV10": 4.06, "PBEsol": 4.86, "rev-vdW-DF2": 4.41, "RPBE": 3.71}, "first_layer_buried_under_the_substrate's_top_layer_over_lying_on_it_eV": {"r²SCAN+rVV10": -0.25, "PBEsol": -0.51, "rev-vdW-DF2": -0.54, "RPBE": -0.48}, "free_atom's_unpaired_electrons": {"r²SCAN+rVV10": 5.0, "PBEsol": 5.0, "rev-vdW-DF2": 5.0, "RPBE": 5.0}, "bulk_metal_cohesive_energy_eV": {"r²SCAN+rVV10": 4.91, "PBEsol": 5.97, "rev-vdW-DF2": 5.56, "RPBE": 4.83}, "in_r²SCAN+rVV10": {"surface_cell_ang": [[2.518, 0.0], [0.0, 3.561]], "bulk_metal": "bcc, with a = 2.975 Å", "principal_strains_of_the_layers_percent": {"against fcc (110) at the same volume per atom": [-5.0, -5.0]}, "clean_slab": {"work_function_eV": 4.39}, "with 1 layer": {"neighbours_beneath_from_the_first_layer_up": ["4 Cu at 2.57 Å and 1 Cu at 2.65 Å, and straight above Cu at a depth of 2.65 Å"], "bader_charges_from_the_first_layer_up_e": [0.58], "Hirshfeld_moments_from_the_first_layer_up_muB": [2.74], "top_layer's_d_band_centre_within_-10_to_8_eV_of_the_Fermi_level_eV": 0.65, "work_function_eV": 4.2, "atoms_ang": ["Cu 0.000 0.000 2.000", "Cu 1.259 1.780 3.259", "Cu 0.000 0.000 4.518", "Cu 1.259 1.780 5.775", "Cu 0.000 0.000 7.040", "Cu 1.259 1.780 8.294", "Cu 0.000 0.000 9.562", "Cu 1.259 1.780 10.814", "Cu 0.000 0.000 12.081", "Cu 1.259 1.780 13.336", "Cu 0.000 0.000 14.623", "V 1.259 1.780 15.989"]}, "with 2 layers": {"neighbours_beneath_from_the_first_layer_up": ["2 Cu at 2.59 Å, 2 Cu at 2.60 Å and 1 Cu at 2.66 Å, and straight above Cu at a depth of 2.66 Å", "4 V at 2.61 Å and 1 Cu at 2.84 Å, and straight above Cu at a depth of 2.84 Å"], "bader_charges_from_the_first_layer_up_e": [0.35, 0.11], "Hirshfeld_moments_from_the_first_layer_up_muB": [1.19, -1.95], "top_layer's_d_band_centre_within_-10_to_8_eV_of_the_Fermi_level_eV": 0.67, "work_function_eV": 3.95, "atoms_ang": ["Cu 0.000 0.000 2.000", "Cu 1.259 1.780 3.259", "Cu 0.000 0.000 4.518", "Cu 1.260 1.780 5.775", "Cu 0.004 0.000 7.038", "Cu 1.264 1.780 8.292", "Cu 0.008 0.000 9.559", "Cu 1.268 1.780 10.810", "Cu 0.012 0.000 12.077", "Cu 1.273 1.780 13.340", "Cu 0.016 0.000 14.594", "V 1.277 1.780 16.000", "V 2.536 3.561 17.432"]}, "with 3 layers": {"neighbours_beneath_from_the_first_layer_up": ["4 Cu at 2.58 Å and 1 Cu at 2.64 Å, and straight above Cu at a depth of 2.64 Å", "4 V at 2.64 Å and 1 Cu at 2.85 Å, and straight above Cu at a depth of 2.85 Å", "4 V at 2.60 Å and 1 V at 2.90 Å, and straight above V at a depth of 2.90 Å"], "bader_charges_from_the_first_layer_up_e": [0.44, 0.01, 0.05], "Hirshfeld_moments_from_the_first_layer_up_muB": [0.02, -0.75, 1.78], "top_layer's_d_band_centre_within_-10_to_8_eV_of_the_Fermi_level_eV": 0.64, "work_function_eV": 4.04, "atoms_ang": ["Cu 0.000 0.000 2.000", "Cu 1.259 1.780 3.259", "Cu 0.000 0.000 4.518", "Cu 1.258 1.780 5.776", "Cu -0.001 0.000 7.040", "Cu 1.257 1.780 8.293", "Cu -0.002 0.000 9.562", "Cu 1.256 1.780 10.812", "Cu -0.003 0.000 12.080", "Cu 1.255 1.780 13.344", "Cu -0.005 0.000 14.607", "V 1.254 1.780 15.981", "V 2.513 3.561 17.461", "V 3.772 5.341 18.881"]}, "with the buried layer": {"top_atoms_ang": ["Cu 0.000 0.000 12.090", "Cu 1.259 1.780 13.339", "V 0.000 0.000 14.759", "Cu 1.259 1.780 16.075"]}}, "notes_on_the_results": {"doubts": ["The program questioned the state or energy of the free atom in PBEsol (fractionally_occupied_shell) and the free atom in rev-vdW-DF2 (fractionally_occupied_shell).", "With the stack of 3, a layer moved from r²SCAN+rVV10's structure by 0.4 Å in PBEsol, 0.4 Å in rev-vdW-DF2 and 0.4 Å in RPBE, so that energy is of another structure, which also affects any that is counted from it."]}, "run_times": ["r²SCAN+rVV10 relaxation of a bulk metal in the DFT code, 2 runs (1 atoms): 8 to 10 s each on 8 vCPUs (AMD EPYC).", "r²SCAN+rVV10 relaxation of a clean slab (11 atoms): 84 s on 16 vCPUs (AMD EPYC).", "r²SCAN+rVV10 relaxation of whole layers, with the search for lower states, in the DFT code, 20 runs (12 to 14 atoms): 385 to 3,925 s each on 8 vCPUs (AMD EPYC, Intel Xeon).", "r²SCAN+rVV10 relaxation of whole layers from a shifted start, with no symmetry, in the DFT code, 5 runs (12 to 14 atoms): 193 to 604 s each on 8 vCPUs (AMD EPYC, AMD EPYC 9755).", "PBEsol relaxation of a bulk metal in the DFT code, 2 runs (1 atoms): 7 to 11 s each on 8 vCPUs (AMD EPYC).", "PBEsol relaxation of a clean slab (11 atoms): 15 s on 16 vCPUs (AMD EPYC).", "PBEsol relaxation of whole layers, with the search for lower states, in the DFT code, 5 runs (12 to 14 atoms): 109 to 250 s each on 8 vCPUs (AMD EPYC).", "PBEsol relaxation of whole layers from a shifted start, with no symmetry, in the DFT code, 4 runs (12 to 14 atoms): 59 to 291 s each on 8 vCPUs (AMD EPYC, Intel Xeon).", "rev-vdW-DF2 relaxation of a bulk metal in the DFT code, 2 runs (1 atoms): 8 to 11 s each on 8 vCPUs (AMD EPYC).", "rev-vdW-DF2 relaxation of a clean slab (11 atoms): 16 s on 16 vCPUs (AMD EPYC).", "rev-vdW-DF2 relaxation of whole layers, with the search for lower states, in the DFT code, 5 runs (12 to 14 atoms): 139 to 365 s each on 8 vCPUs (AMD EPYC).", "rev-vdW-DF2 relaxation of whole layers from a shifted start, with no symmetry, in the DFT code, 4 runs (12 to 14 atoms): 101 to 334 s each on 8 vCPUs (AMD EPYC).", "RPBE relaxation of a bulk metal in the DFT code, 2 runs (1 atoms): 6 to 10 s each on 8 vCPUs (AMD EPYC).", "RPBE relaxation of a clean slab (11 atoms): 14 s on 16 vCPUs (AMD EPYC).", "RPBE relaxation of whole layers, with the search for lower states, in the DFT code, 5 runs (12 to 14 atoms): 132 to 279 s each on 8 vCPUs (AMD EPYC).", "RPBE relaxation of whole layers from a shifted start, with no symmetry, in the DFT code, 4 runs (12 to 14 atoms): 103 to 226 s each on 8 vCPUs (AMD EPYC).", "r²SCAN+rVV10 single point of a clean slab, with the search for lower states, in the DFT code (11 atoms): 66 s on 16 vCPUs (AMD EPYC).", "r²SCAN+rVV10 states of a free atom in the DFT code (1 atoms): 68 s on 8 vCPUs (AMD EPYC).", "PBEsol single point of a clean slab, with the search for lower states, in the DFT code (11 atoms): 39 s on 16 vCPUs (AMD EPYC).", "PBEsol states of a free atom in the DFT code (1 atoms): 22 s on 8 vCPUs (AMD EPYC).", "rev-vdW-DF2 single point of a clean slab, with the search for lower states, in the DFT code (11 atoms): 42 s on 16 vCPUs (AMD EPYC).", "rev-vdW-DF2 states of a free atom in the DFT code (1 atoms): 48 s on 8 vCPUs (AMD EPYC).", "RPBE single point of a clean slab, with the search for lower states, in the DFT code (11 atoms): 42 s on 16 vCPUs (AMD EPYC).", "RPBE states of a free atom in the DFT code (1 atoms): 31 s on 8 vCPUs (AMD EPYC)."]}